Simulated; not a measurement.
{"material": "Fm-3m Mg₂Sn(110) on Imma MgB₇(010)", "family": "junctions of semiconductors and insulators", "design": {"substrate": "MgB7", "film": "Mg2Sn", "fit": 1}, "method": "One abrupt interface between two stoichiometric slabs in vacuum, at 0 K, with the film strained to the substrate. Indices are on the axes of each space group's standard setting. Each crystal was relaxed beforehand in r²SCAN+rVV10 in VASP. The learned potential PET-MAD ranked its faces and endings, and with D3 chose the arrangement, and but for magnetic metals and some other magnets set the film's thinning and inner displacements and each slab's far face, which DFT holds as they are. r²SCAN+rVV10 in our DFT code (PAW, 480 eV, dipole correction) relaxed up to 6 Å on each side of the interface, and the same atoms of each slab alone, for up to three pairs of endings. The values are those of the pair with the highest work of separation less the cost of its two cuts, which is the potential's less what the bare slabs gain in DFT. Band edges are those of the unstrained bulk crystals in HSE06, plus any spin–orbit shift from r²SCAN in VASP, lined up by the atoms' potentials in each slab's middle, and followed to the interface along any field there.", "check_against_measurements": {"summary": "The valence offsets were compared with published measurements on 103 pairs, whatever face was measured, and the conduction offsets on 40, many of them derived from measured gaps. They were 0.91 and 0.93 eV off (root mean square). Half of the valence offsets were within 0.38 eV, but 19 missed by over 1 eV, and the worst by 3.9 eV. Sorted afterwards, those with a face that is said to be made neutral by a partly filled plane, or with a warning of a field, did no better than predicting no change, and those with a gap of over 6 eV were about 1.2 eV off. The work and the dipole are unchecked. About a fifth of the library was added after this comparison: most of its magnets, ordered alloys and semimetals, every crystal of over 24 atoms, and those with Pr, Nd or a noble gas.", "properties": {"valence offset": {"bar": "missed, with a mean error in a change of 0.92 eV, against a bar of 0.35 and 1.76 for predicting no change", "least_change_taken_as_resolved": "0.95 eV"}, "conduction offset": {"bar": "missed, with a mean error in a change of 0.70 eV, against a bar of 0.35 and 1.42 for predicting no change", "least_change_taken_as_resolved": "0.95 eV"}}}, "known_limit": "Our DFT code often warns that a k-mesh, which is shifted off Γ, lacks the crystal's symmetry. For 107 bulk crystals with that warning, the HSE06 gaps were within 0.1 eV of VASP's. Its effect on the slabs is untested.", "warnings": ["Only those faces of MgB₇ that have small cells were tried, so it may have one of lower energy.", "Nothing tests how far the two crystals would react in time, or whether this interface could be grown. Other faces, endings or oxygen contents can give very different values."], "caution": "Some of these results are doubtful; see the notes after them.", "substrate": {"formula": "MgB7", "space_group": "Imma", "lattice_lengths_A": [5.954, 10.416, 8.092], "face": "(010)", "cells_in_the_ending": 1, "outer_planes_before_relaxing": "Mg₂, B₄ at 1.0 Å, B₁₀ at 1.8 Å (the cut goes through a plane of Mg₄, and leaves it partly filled, with Mg₂)", "on_the_relaxed_bare_face": "each element's outermost atom lies at a depth of 0.0 Å for Mg and 1.5 Å for B", "hse06_gap_eV": 2.15, "r2scan_rvv10_gap_without_spin_orbit_coupling_eV": 1.67, "spin_orbit_coupling_included": false, "bare_ionisation_energy_eV": 4.61, "bare_electron_affinity_eV": 2.46}, "film": {"formula": "Mg2Sn", "space_group": "Fm-3m", "lattice_lengths_A": [6.737, 6.737, 6.737], "face": "(110)", "cells_in_the_ending": 1, "outer_planes_before_relaxing": "Mg₂Sn, Mg₂Sn at 2.4 Å", "on_the_relaxed_bare_face": "each element's outermost atom lies at a depth of 0.0 Å for Sn and 0.3 Å for Mg", "note": "The lattice lengths are the unstrained crystal's, and the bare levels the strained film's.", "hse06_gap_eV": 0.04, "r2scan_rvv10_gap_without_spin_orbit_coupling_eV": 0.2, "spin_orbit_coupling_included": true, "bare_ionisation_energy_eV": 3.9, "bare_electron_affinity_eV": 3.86}, "fit": "3 cells of Mg₂Sn(110) on 2 of MgB₇(010), with [1-1-2] along [001], in 96.4 Å² and 346 atoms; the film is strained by +2.1% and −1.9% in the plane and +0.2% along its normal", "values": {"valence_offset_eV": 1.41, "conduction_offset_eV": -0.7, "work_of_separation_J_per_m2": 2.01, "shortest_distance_across_A": 2.25, "interface_dipole_eV": 0.7, "alignment": "straddling (type I), with the lower conduction edge in Mg₂Sn and the higher valence edge in Mg₂Sn"}, "standard_errors": {}, "definitions": {"valence_offset_eV": "The film's valence edge less the substrate's.", "conduction_offset_eV": "The film's conduction edge less the substrate's.", "work_of_separation_J_per_m2": "The energy to part the interface into two relaxed slabs, with the film still strained.", "shortest_distance_across_A": "The shortest distance between an atom of the substrate and one of the film.", "interface_dipole_eV": "How far joining raises the film's levels against the substrate's, from where a common vacuum level puts them."}, "search": ["the learned potential PET-MAD, with D3's dispersion, relaxed 32 placings, and has a work of separation of 1.98 J/m² for this one", "MgB₇ ends, before relaxing and in one cell of its face, in Mg₂, B₄ at 1.0 Å, B₁₀ at 1.8 Å (the cut goes through a plane of Mg₄, and leaves it partly filled, with Mg₂)", "Mg₂Sn ends, before relaxing and in one cell of its face, in Mg₂Sn, Mg₂Sn at 2.4 Å"], "other_endings": [], "bonding": "shortest distance across 2.25 Å (Mg–B, the film's atom first); contacts within 1.17 times their covalent radii and 0.7 Å of both atoms' shortest: Mg–B 18.7 per nm² at 2.25–2.63 Å, Sn–B 2.1 per nm² at 2.43–2.60 Å, Sn–Mg 4.2 per nm² at 2.75–2.93 Å, Mg–Mg 4.2 per nm² at 2.90–3.12 Å", "structure": {"cell_A": [[0.0, 8.092, 0.0], [-11.909, 0.0, 0.0], [0.0, 0.0, 57.6]], "symbols": "Mg Mg B B B B B B B B B B B B B B B B B B B B B B B B B B B B Mg Mg Mg Mg B B B B B B B B B B B B B B B B B B B B B B B B B B B B Mg Mg Mg Mg B B B B B B B B B B B B B B B B B B B B B B B B B B B B Mg Mg Mg Mg B B B B B B B B B B B B B B B B B B B B B B B B B B B B Mg Mg Mg Mg B B B B B B B B B B B B B B B B B B B B B B B B B B B B Mg Mg Mg Mg B B B B B B B B B B B B B B B B B B B B B B B B B B B B Mg Mg Mg Mg B B B B B B B B B B B B B B B B B B B B B B B B B B B B Mg Mg Mg Mg B B B B B B B B B B B B B B B B B B B B B B B B B B B B Mg Mg Mg Mg Sn Mg Mg Sn Mg Mg Sn Mg Mg Sn Mg Mg Sn Mg Mg Sn Mg Mg Sn Mg Mg Sn Mg Mg Sn Mg Mg Sn Mg Mg Sn Mg Mg Sn Mg Mg Sn Mg Mg Sn Mg Mg Sn Mg Mg Sn Mg Mg Sn Mg Mg Sn Mg Mg Sn Mg Mg Sn Mg Mg Sn Mg Mg Sn Mg Mg Sn Mg Mg Sn Mg Mg Sn Mg Mg Sn Mg Mg Sn Mg Mg Sn Mg Mg Sn Mg Mg Sn", "substrate_atoms": 256, "positions_from_the_learned_potential_A": [[-1.46, 1.99, 6.9], [-5.97, 5.22, 7.38], [-2.96, 4.26, 7.89], [-5.96, 7.85, 7.82], [-3.0, 0.98, 8.28], [-5.93, 3.06, 8.13], [-2.98, 2.67, 8.58], [-5.93, 1.39, 8.58], [-1.5, 3.7, 8.7], [-4.5, 0.35, 8.67], [-4.43, 3.7, 8.67], [-1.46, 0.35, 8.67], [-2.04, 5.39, 8.88], [-5.01, 6.78, 8.89], [-3.9, 5.39, 8.87], [-0.94, 6.77, 8.9], [-3.9, 2.72, 10.17], [-0.93, 1.33, 10.17], [-2.04, 2.72, 10.19], [-5.02, 1.33, 10.16], [-4.44, 4.41, 10.34], [-1.47, 7.73, 10.34], [-1.51, 4.41, 10.35], [-4.48, 7.73, 10.34], [-2.98, 5.47, 10.39], [-5.95, 6.68, 10.4], [-2.98, 7.17, 11.03], [-5.95, 4.97, 11.02], [-2.98, 3.84, 11.24], [-5.95, 0.2, 11.24], [-4.47, 6.07, 12.1], [-1.49, 6.07, 12.1], [-2.98, 1.1, 12.1], [-5.95, 2.95, 12.1], [-5.95, 0.2, 12.98], [-2.98, 3.85, 12.98], [-5.95, 4.98, 13.23], [-2.98, 7.16, 13.23], [-5.95, 6.67, 13.85], [-2.98, 5.47, 13.85], [-4.48, 7.73, 13.89], [-1.51, 4.41, 13.89], [-1.47, 7.73, 13.89], [-4.45, 4.41, 13.89], [-5.03, 1.32, 14.04], [-2.05, 2.72, 14.04], [-0.93, 1.32, 14.04], [-3.9, 2.72, 14.04], [-0.93, 6.77, 15.37], [-3.9, 5.37, 15.37], [-5.03, 6.77, 15.37], [-2.05, 5.37, 15.37], [-1.47, 0.36, 15.52], [-4.45, 3.68, 15.52], [-4.48, 0.36, 15.52], [-1.51, 3.68, 15.52], [-5.95, 1.43, 15.57], [-2.98, 2.62, 15.57], [-5.95, 3.11, 16.18], [-2.98, 0.93, 16.18], [-5.95, 7.89, 16.44], [-2.98, 4.24, 16.44], [-1.49, 2.02, 17.31], [-4.47, 2.02, 17.31], [-5.95, 5.14, 17.31], [-2.98, 7.0, 17.31], [-2.98, 4.24, 18.18], [-5.95, 7.89, 18.18], [-2.98, 0.93, 18.44], [-5.95, 3.11, 18.44], [-2.98, 2.62, 19.06], [-5.95, 1.43, 19.06], [-1.51, 3.68, 19.1], [-4.48, 0.36, 19.1], [-4.45, 3.68, 19.1], [-1.47, 0.36, 19.1], [-2.05, 5.37, 19.25], [-5.03, 6.77, 19.25], [-3.9, 5.37, 19.25], [-0.93, 6.77, 19.25], [-3.9, 2.72, 20.58], [-0.93, 1.32, 20.58], [-2.05, 2.72, 20.58], [-5.03, 1.32, 20.58], [-4.45, 4.41, 20.73], [-1.47, 7.73, 20.73], [-1.51, 4.41, 20.73], [-4.48, 7.73, 20.73], [-2.98, 5.47, 20.78], [-5.95, 6.67, 20.78], [-2.98, 7.16, 21.39], [-5.95, 4.98, 21.39], [-2.98, 3.85, 21.65], [-5.95, 0.2, 21.65], [-4.47, 6.07, 22.52], [-1.49, 6.07, 22.52], [-2.98, 1.1, 22.52], [-5.95, 2.95, 22.52], [-5.96, 0.21, 23.39], [-2.98, 3.84, 23.38], [-5.96, 4.97, 23.62], [-2.98, 7.18, 23.6], [-5.96, 6.67, 24.25], [-2.98, 5.47, 24.21], [-4.49, 7.74, 24.29], [-1.5, 4.39, 24.25], [-1.47, 7.74, 24.27], [-4.44, 4.41, 24.3], [-5.03, 1.34, 24.47], [-2.04, 2.72, 24.45], [-0.93, 1.32, 24.47], [-3.91, 2.73, 24.48], [-0.95, 6.77, 25.7], [-3.92, 5.37, 25.72], [-5.01, 6.77, 25.75], [-2.02, 5.37, 25.68], [-1.46, 0.36, 25.94], [-4.43, 3.7, 25.97], [-4.48, 0.37, 25.91], [-1.5, 3.69, 25.91], [-5.94, 1.39, 26.04], [-2.98, 2.67, 26.03], [-5.91, 3.1, 26.6], [-2.94, 1.03, 26.57], [-5.93, 7.86, 26.84], [-2.94, 4.33, 26.77], [-4.57, 1.4, 28.04], [-2.96, 7.01, 27.2], [-7.41, 1.99, 6.9], [-0.02, 5.22, 7.38], [-8.91, 4.26, 7.89], [-0.01, 7.85, 7.82], [-8.95, 0.98, 8.28], [-11.88, 3.06, 8.13], [-8.94, 2.67, 8.58], [-11.88, 1.39, 8.58], [-7.46, 3.7, 8.7], [-10.45, 0.35, 8.67], [-10.39, 3.7, 8.67], [-7.41, 0.35, 8.67], [-8.0, 5.39, 8.88], [-10.96, 6.78, 8.89], [-9.86, 5.39, 8.87], [-6.89, 6.77, 8.9], [-9.86, 2.72, 10.17], [-6.88, 1.33, 10.17], [-8.0, 2.72, 10.19], [-10.98, 1.33, 10.16], [-10.39, 4.41, 10.34], [-7.43, 7.73, 10.34], [-7.46, 4.41, 10.35], [-10.44, 7.73, 10.34], [-8.93, 5.47, 10.39], [-11.91, 6.68, 10.4], [-8.93, 7.17, 11.03], [-11.91, 4.97, 11.02], [-8.93, 3.84, 11.24], [-11.91, 0.2, 11.24], [-10.42, 6.07, 12.1], [-7.44, 6.07, 12.1], [-8.93, 1.1, 12.1], [-11.91, 2.95, 12.1], [-11.91, 0.2, 12.98], [-8.93, 3.85, 12.98], [-11.91, 4.98, 13.23], [-8.93, 7.16, 13.23], [-11.91, 6.67, 13.85], [-8.93, 5.47, 13.85], [-10.44, 7.73, 13.89], [-7.46, 4.41, 13.89], [-7.43, 7.73, 13.89], [-10.4, 4.41, 13.89], [-10.98, 1.32, 14.04], [-8.0, 2.72, 14.04], [-6.88, 1.32, 14.04], [-9.86, 2.72, 14.04], [-6.88, 6.77, 15.37], [-9.86, 5.37, 15.37], [-10.98, 6.77, 15.37], [-8.0, 5.37, 15.37], [-7.43, 0.36, 15.52], [-10.4, 3.68, 15.52], [-10.44, 0.36, 15.52], [-7.46, 3.68, 15.52], [-11.91, 1.43, 15.57], [-8.93, 2.62, 15.57], [-11.91, 3.11, 16.18], [-8.93, 0.93, 16.18], [-11.91, 7.89, 16.44], [-8.93, 4.24, 16.44], [-7.44, 2.02, 17.31], [-10.42, 2.02, 17.31], [-11.91, 5.14, 17.31], [-8.93, 7.0, 17.31], [-8.93, 4.24, 18.18], [-11.91, 7.89, 18.18], [-8.93, 0.93, 18.44], [-11.91, 3.11, 18.44], [-8.93, 2.62, 19.06], [-11.91, 1.43, 19.06], [-7.46, 3.68, 19.1], [-10.44, 0.36, 19.1], [-10.4, 3.68, 19.1], [-7.43, 0.36, 19.1], [-8.0, 5.37, 19.25], [-10.98, 6.77, 19.25], [-9.86, 5.37, 19.25], [-6.88, 6.77, 19.25], [-9.86, 2.72, 20.58], [-6.88, 1.32, 20.58], [-8.0, 2.72, 20.58], [-10.98, 1.32, 20.58], [-10.4, 4.41, 20.73], [-7.43, 7.73, 20.73], [-7.46, 4.41, 20.73], [-10.44, 7.73, 20.73], [-8.93, 5.47, 20.78], [-11.91, 6.67, 20.78], [-8.93, 7.16, 21.39], [-11.91, 4.98, 21.39], [-8.93, 3.85, 21.65], [-11.91, 0.2, 21.65], [-10.42, 6.07, 22.52], [-7.44, 6.07, 22.52], [-8.93, 1.1, 22.52], [-11.91, 2.95, 22.52], [-0.0, 0.2, 23.38], [-8.93, 3.83, 23.39], [-11.91, 4.96, 23.59], [-8.93, 7.17, 23.62], [-0.0, 6.67, 24.21], [-8.93, 5.45, 24.23], [-10.45, 7.73, 24.29], [-7.46, 4.39, 24.31], [-7.42, 7.74, 24.3], [-10.41, 4.38, 24.28], [-10.99, 1.31, 24.48], [-8.0, 2.71, 24.49], [-6.89, 1.33, 24.48], [-9.87, 2.7, 24.47], [-6.88, 6.76, 25.77], [-9.9, 5.33, 25.71], [-10.99, 6.76, 25.73], [-7.97, 5.33, 25.74], [-7.41, 0.36, 25.95], [-10.42, 3.68, 25.94], [-10.48, 0.34, 25.95], [-7.46, 3.67, 25.99], [-0.01, 1.38, 26.07], [-8.95, 2.66, 26.04], [-0.03, 3.06, 26.58], [-8.99, 0.98, 26.54], [-0.05, 7.79, 26.83], [-8.96, 4.28, 26.85], [-10.37, 2.51, 28.03], [-8.94, 6.9, 27.13], [-4.55, 1.55, 50.41], [-2.78, 7.13, 50.4], [-1.68, 1.64, 50.7], [-0.7, 0.33, 48.22], [-2.65, 2.94, 48.23], [-1.68, 5.68, 48.19], [-4.64, 1.65, 45.8], [-2.68, 7.02, 45.8], [-1.68, 1.64, 45.8], [-0.67, 0.3, 43.41], [-2.68, 2.98, 43.41], [-1.68, 5.68, 43.41], [-4.64, 1.65, 41.02], [-2.68, 7.02, 41.02], [-1.68, 1.64, 41.02], [-0.67, 0.3, 38.63], [-2.68, 2.98, 38.63], [-1.68, 5.68, 38.63], [-4.64, 1.65, 36.25], [-2.68, 7.02, 36.24], [-1.68, 1.64, 36.24], [-0.67, 0.3, 33.86], [-2.68, 2.98, 33.86], [-1.68, 5.68, 33.86], [-4.64, 1.79, 31.32], [-2.78, 6.93, 31.38], [-1.64, 1.48, 31.25], [-0.05, 7.74, 29.24], [-1.64, 2.32, 28.1], [-2.87, 4.96, 29.13], [-0.58, 4.24, 50.41], [-10.72, 1.73, 50.4], [-9.62, 4.34, 50.7], [-8.64, 3.03, 48.22], [-10.59, 5.64, 48.23], [-9.61, 0.29, 48.19], [-0.67, 4.34, 45.8], [-10.62, 1.63, 45.8], [-9.62, 4.33, 45.8], [-8.61, 3.0, 43.41], [-10.62, 5.67, 43.41], [-9.62, 0.29, 43.41], [-0.67, 4.34, 41.02], [-10.62, 1.63, 41.02], [-9.62, 4.33, 41.02], [-8.61, 3.0, 38.63], [-10.62, 5.67, 38.63], [-9.62, 0.29, 38.63], [-0.67, 4.34, 36.25], [-10.62, 1.63, 36.24], [-9.62, 4.33, 36.24], [-8.61, 3.0, 33.86], [-10.62, 5.67, 33.86], [-9.62, 0.29, 33.86], [-0.76, 4.31, 31.21], [-10.61, 1.65, 31.49], [-9.72, 4.35, 31.55], [-8.47, 4.72, 29.13], [-0.14, 5.19, 27.34], [-9.13, 0.37, 29.37], [-8.52, 6.94, 50.41], [-6.75, 4.43, 50.4], [-5.65, 7.03, 50.7], [-4.67, 5.73, 48.22], [-6.62, 0.24, 48.23], [-5.64, 2.99, 48.19], [-8.61, 7.04, 45.8], [-6.65, 4.33, 45.8], [-5.65, 7.03, 45.8], [-4.64, 5.69, 43.41], [-6.65, 0.28, 43.41], [-5.65, 2.99, 43.41], [-8.61, 7.04, 41.02], [-6.65, 4.33, 41.02], [-5.65, 7.03, 41.02], [-4.64, 5.69, 38.63], [-6.65, 0.28, 38.63], [-5.65, 2.99, 38.63], [-8.61, 7.04, 36.25], [-6.65, 4.33, 36.24], [-5.65, 7.03, 36.24], [-4.64, 5.69, 33.86], [-6.65, 0.28, 33.86], [-5.65, 2.99, 33.86], [-8.51, 7.0, 31.64], [-6.7, 4.44, 31.65], [-5.6, 7.16, 31.64], [-5.89, 6.74, 28.91], [-7.4, 1.94, 27.85], [-5.59, 3.75, 29.13]], "relaxed_positions_A": [[-1.46, 1.99, 6.9], [-5.97, 5.22, 7.38], [-2.96, 4.26, 7.89], [-5.96, 7.85, 7.82], [-3.0, 0.98, 8.28], [-5.93, 3.06, 8.13], [-2.98, 2.67, 8.58], [-5.93, 1.39, 8.58], [-1.5, 3.7, 8.7], [-4.5, 0.35, 8.67], [-4.43, 3.7, 8.67], [-1.46, 0.35, 8.67], [-2.04, 5.39, 8.88], [-5.01, 6.78, 8.89], [-3.9, 5.39, 8.87], [-0.94, 6.77, 8.9], [-3.9, 2.72, 10.17], [-0.93, 1.33, 10.17], [-2.04, 2.72, 10.19], [-5.02, 1.33, 10.16], [-4.44, 4.41, 10.34], [-1.47, 7.73, 10.34], [-1.51, 4.41, 10.35], [-4.48, 7.73, 10.34], [-2.98, 5.47, 10.39], [-5.95, 6.68, 10.4], [-2.98, 7.17, 11.03], [-5.95, 4.97, 11.02], [-2.98, 3.84, 11.24], [-5.95, 0.2, 11.24], [-4.47, 6.07, 12.1], [-1.49, 6.07, 12.1], [-2.98, 1.1, 12.1], [-5.95, 2.95, 12.1], [-5.95, 0.2, 12.98], [-2.98, 3.85, 12.98], [-5.95, 4.98, 13.23], [-2.98, 7.16, 13.23], [-5.95, 6.67, 13.85], [-2.98, 5.47, 13.85], [-4.48, 7.73, 13.89], [-1.51, 4.41, 13.89], [-1.47, 7.73, 13.89], [-4.45, 4.41, 13.89], [-5.03, 1.32, 14.04], [-2.05, 2.72, 14.04], [-0.93, 1.32, 14.04], [-3.9, 2.72, 14.04], [-0.93, 6.77, 15.37], [-3.9, 5.37, 15.37], [-5.03, 6.77, 15.37], [-2.05, 5.37, 15.37], [-1.47, 0.36, 15.52], [-4.45, 3.68, 15.52], [-4.48, 0.36, 15.52], [-1.51, 3.68, 15.52], [-5.95, 1.43, 15.57], [-2.98, 2.62, 15.57], [-5.95, 3.11, 16.18], [-2.98, 0.93, 16.18], [-5.95, 7.89, 16.44], [-2.98, 4.24, 16.44], [-1.49, 2.02, 17.31], [-4.47, 2.02, 17.31], [-5.95, 5.14, 17.31], [-2.98, 7.0, 17.31], [-2.98, 4.24, 18.18], [-5.95, 7.89, 18.18], [-2.98, 0.93, 18.44], [-5.95, 3.11, 18.44], [-2.98, 2.62, 19.06], [-5.95, 1.43, 19.06], [-1.51, 3.68, 19.1], [-4.48, 0.36, 19.1], [-4.45, 3.68, 19.1], [-1.47, 0.36, 19.1], [-2.05, 5.37, 19.25], [-5.03, 6.77, 19.25], [-3.9, 5.37, 19.25], [-0.93, 6.77, 19.25], [-3.9, 2.72, 20.58], [-0.93, 1.32, 20.58], [-2.05, 2.72, 20.58], [-5.03, 1.32, 20.58], [-4.45, 4.41, 20.73], [-1.47, 7.73, 20.73], [-1.51, 4.41, 20.73], [-4.48, 7.73, 20.73], [-2.98, 5.47, 20.78], [-5.95, 6.67, 20.78], [-2.98, 7.16, 21.39], [-5.95, 4.98, 21.39], [-2.98, 3.85, 21.65], [-5.95, 0.2, 21.65], [-4.47, 6.07, 22.52], [-1.49, 6.07, 22.52], [-2.98, 1.1, 22.52], [-5.95, 2.95, 22.52], [-5.96, 0.22, 23.41], [-2.98, 3.83, 23.39], [-5.95, 4.98, 23.65], [-2.98, 7.17, 23.63], [-5.95, 6.68, 24.27], [-2.97, 5.46, 24.22], [-4.48, 7.75, 24.3], [-1.5, 4.39, 24.28], [-1.47, 7.75, 24.29], [-4.45, 4.41, 24.32], [-5.02, 1.34, 24.48], [-2.04, 2.72, 24.47], [-0.93, 1.33, 24.49], [-3.9, 2.73, 24.49], [-0.96, 6.78, 25.72], [-3.9, 5.38, 25.74], [-5.0, 6.77, 25.77], [-2.04, 5.36, 25.71], [-1.48, 0.38, 25.96], [-4.44, 3.7, 25.98], [-4.46, 0.39, 25.93], [-1.5, 3.67, 25.94], [-5.92, 1.41, 26.07], [-2.98, 2.65, 26.04], [-5.9, 3.1, 26.66], [-2.95, 1.03, 26.61], [-5.91, 7.88, 26.85], [-2.95, 4.3, 26.79], [-4.52, 1.47, 28.09], [-2.96, 7.04, 27.34], [-7.41, 1.99, 6.9], [-0.02, 5.22, 7.38], [-8.91, 4.26, 7.89], [-0.01, 7.85, 7.82], [-8.95, 0.98, 8.28], [-11.88, 3.06, 8.13], [-8.94, 2.67, 8.58], [-11.88, 1.39, 8.58], [-7.46, 3.7, 8.7], [-10.45, 0.35, 8.67], [-10.39, 3.7, 8.67], [-7.41, 0.35, 8.67], [-8.0, 5.39, 8.88], [-10.96, 6.78, 8.89], [-9.86, 5.39, 8.87], [-6.89, 6.77, 8.9], [-9.86, 2.72, 10.17], [-6.88, 1.33, 10.17], [-8.0, 2.72, 10.19], [-10.98, 1.33, 10.16], [-10.39, 4.41, 10.34], [-7.43, 7.73, 10.34], [-7.46, 4.41, 10.35], [-10.44, 7.73, 10.34], [-8.93, 5.47, 10.39], [-11.91, 6.68, 10.4], [-8.93, 7.17, 11.03], [-11.91, 4.97, 11.02], [-8.93, 3.84, 11.24], [-11.91, 0.2, 11.24], [-10.42, 6.07, 12.1], [-7.44, 6.07, 12.1], [-8.93, 1.1, 12.1], [-11.91, 2.95, 12.1], [-11.91, 0.2, 12.98], [-8.93, 3.85, 12.98], [-11.91, 4.98, 13.23], [-8.93, 7.16, 13.23], [-11.91, 6.67, 13.85], [-8.93, 5.47, 13.85], [-10.44, 7.73, 13.89], [-7.46, 4.41, 13.89], [-7.43, 7.73, 13.89], [-10.4, 4.41, 13.89], [-10.98, 1.32, 14.04], [-8.0, 2.72, 14.04], [-6.88, 1.32, 14.04], [-9.86, 2.72, 14.04], [-6.88, 6.77, 15.37], [-9.86, 5.37, 15.37], [-10.98, 6.77, 15.37], [-8.0, 5.37, 15.37], [-7.43, 0.36, 15.52], [-10.4, 3.68, 15.52], [-10.44, 0.36, 15.52], [-7.46, 3.68, 15.52], [-11.91, 1.43, 15.57], [-8.93, 2.62, 15.57], [-11.91, 3.11, 16.18], [-8.93, 0.93, 16.18], [-11.91, 7.89, 16.44], [-8.93, 4.24, 16.44], [-7.44, 2.02, 17.31], [-10.42, 2.02, 17.31], [-11.91, 5.14, 17.31], [-8.93, 7.0, 17.31], [-8.93, 4.24, 18.18], [-11.91, 7.89, 18.18], [-8.93, 0.93, 18.44], [-11.91, 3.11, 18.44], [-8.93, 2.62, 19.06], [-11.91, 1.43, 19.06], [-7.46, 3.68, 19.1], [-10.44, 0.36, 19.1], [-10.4, 3.68, 19.1], [-7.43, 0.36, 19.1], [-8.0, 5.37, 19.25], [-10.98, 6.77, 19.25], [-9.86, 5.37, 19.25], [-6.88, 6.77, 19.25], [-9.86, 2.72, 20.58], [-6.88, 1.32, 20.58], [-8.0, 2.72, 20.58], [-10.98, 1.32, 20.58], [-10.4, 4.41, 20.73], [-7.43, 7.73, 20.73], [-7.46, 4.41, 20.73], [-10.44, 7.73, 20.73], [-8.93, 5.47, 20.78], [-11.91, 6.67, 20.78], [-8.93, 7.16, 21.39], [-11.91, 4.98, 21.39], [-8.93, 3.85, 21.65], [-11.91, 0.2, 21.65], [-10.42, 6.07, 22.52], [-7.44, 6.07, 22.52], [-8.93, 1.1, 22.52], [-11.91, 2.95, 22.52], [-0.0, 0.21, 23.4], [-8.93, 3.82, 23.41], [-11.91, 4.97, 23.63], [-8.93, 7.16, 23.67], [-0.0, 6.68, 24.23], [-8.93, 5.44, 24.26], [-10.45, 7.74, 24.31], [-7.45, 4.39, 24.33], [-7.42, 7.74, 24.33], [-10.41, 4.38, 24.3], [-10.99, 1.32, 24.51], [-8.0, 2.71, 24.52], [-6.88, 1.34, 24.51], [-9.86, 2.7, 24.5], [-6.87, 6.76, 25.79], [-9.9, 5.32, 25.74], [-11.0, 6.76, 25.75], [-7.97, 5.34, 25.77], [-7.4, 0.37, 25.98], [-10.42, 3.67, 25.97], [-10.49, 0.36, 25.99], [-7.45, 3.68, 26.02], [-0.02, 1.39, 26.11], [-8.94, 2.66, 26.08], [-0.02, 3.05, 26.64], [-8.98, 1.0, 26.57], [-0.05, 7.8, 26.86], [-8.95, 4.27, 26.87], [-10.37, 2.58, 28.21], [-8.95, 6.93, 27.1], [-4.61, 1.45, 50.51], [-2.85, 7.04, 50.5], [-1.74, 1.55, 50.79], [-0.77, 0.24, 48.32], [-2.72, 2.85, 48.32], [-1.74, 5.59, 48.29], [-4.71, 1.55, 45.89], [-2.74, 6.93, 45.89], [-1.74, 1.55, 45.89], [-0.74, 0.21, 43.51], [-2.74, 2.89, 43.5], [-1.74, 5.59, 43.5], [-4.71, 1.55, 41.12], [-2.74, 6.93, 41.12], [-1.74, 1.55, 41.12], [-0.74, 0.21, 38.73], [-2.74, 2.89, 38.73], [-1.74, 5.59, 38.73], [-4.71, 1.55, 36.34], [-2.74, 6.93, 36.34], [-1.74, 1.55, 36.34], [-0.74, 0.21, 33.95], [-2.74, 2.89, 33.95], [-1.74, 5.59, 33.95], [-4.74, 1.7, 31.41], [-2.86, 6.82, 31.5], [-1.67, 1.33, 31.29], [-0.05, 7.85, 29.3], [-1.63, 2.27, 28.15], [-2.94, 4.88, 29.15], [-0.64, 4.15, 50.51], [-10.79, 1.64, 50.5], [-9.68, 4.24, 50.79], [-8.71, 2.94, 48.32], [-10.65, 5.55, 48.32], [-9.68, 0.2, 48.29], [-0.74, 4.25, 45.89], [-10.68, 1.54, 45.89], [-9.68, 4.24, 45.89], [-8.68, 2.9, 43.51], [-10.68, 5.58, 43.5], [-9.68, 0.2, 43.5], [-0.74, 4.25, 41.12], [-10.68, 1.54, 41.12], [-9.68, 4.24, 41.12], [-8.68, 2.9, 38.73], [-10.68, 5.58, 38.73], [-9.68, 0.2, 38.73], [-0.74, 4.25, 36.34], [-10.68, 1.54, 36.34], [-9.68, 4.24, 36.34], [-8.68, 2.9, 33.95], [-10.68, 5.58, 33.95], [-9.68, 0.2, 33.95], [-0.93, 4.14, 31.36], [-10.64, 1.54, 31.6], [-9.84, 4.27, 31.54], [-8.49, 4.87, 29.17], [-0.16, 5.17, 27.38], [-9.03, 0.28, 29.44], [-8.58, 6.85, 50.51], [-6.82, 4.34, 50.5], [-5.71, 6.94, 50.79], [-4.74, 5.64, 48.32], [-6.69, 0.15, 48.32], [-5.71, 2.9, 48.29], [-8.68, 6.95, 45.89], [-6.71, 4.23, 45.89], [-5.71, 6.94, 45.89], [-4.71, 5.6, 43.51], [-6.71, 0.19, 43.5], [-5.71, 2.89, 43.5], [-8.68, 6.95, 41.12], [-6.71, 4.23, 41.12], [-5.71, 6.94, 41.12], [-4.71, 5.6, 38.73], [-6.71, 0.19, 38.73], [-5.71, 2.89, 38.73], [-8.68, 6.95, 36.34], [-6.71, 4.23, 36.34], [-5.71, 6.94, 36.34], [-4.71, 5.6, 33.95], [-6.71, 0.19, 33.95], [-5.71, 2.89, 33.95], [-8.56, 6.89, 31.79], [-6.77, 4.33, 31.73], [-5.68, 7.05, 31.73], [-5.89, 6.84, 28.99], [-7.38, 1.9, 27.92], [-5.65, 3.82, 29.14]], "largest_force_eV_per_A": 0.075}, "notes_on_the_results": {"warnings": ["Alone, the slab of MgB₇ has states deep in its gap, as a face that isn't fully reconstructed does. Its bare levels, the dipole and the work may therefore be far from a real surface's, and so may the line-up where the crystals hardly bond.", "r²SCAN all but closes Mg₂Sn's gap, so its edges are less sure.", "The joined cell has next to no gap in r²SCAN, so the offsets depend on how the states there are filled.", "The joined cell has rearranged, moving an atom of Mg in Mg₂Sn by 2.3 Å, and another search could end elsewhere.", "The crystals have begun to react or mix, and the values include that. These atoms have lost at least half of their shortest bonds to their own crystal, and are bonded to the other: 1 Mg of Mg₂Sn (from Sn to B).", "Alone, the slab of MgB₇ has rearranged, moving an atom of Mg by 1.7 Å. Its bare levels are that slab's, and the work is measured against it."]}, "run_times": ["structure search with the learned potential PET-MAD and D3 (346 atoms): 790 s on 16 vCPUs (Intel Xeon).", "r²SCAN+rVV10 potentials and edges of a bulk crystal in our DFT code, 2 runs (3 to 32 atoms): 4 to 11 s each on 16 vCPUs (AMD EPYC, Intel Xeon).", "HSE06 band edges of a bulk crystal in our DFT code, 2 runs (3 to 32 atoms): 6 to 22 s each on 16 vCPUs (AMD EPYC, Intel Xeon).", "r²SCAN+rVV10 relaxation of a slab in our DFT code, 3 runs (90 to 346 atoms): 122 to 1,682 s each on 16 vCPUs (AMD EPYC, Intel Xeon).", "r²SCAN+rVV10 single point of a slab in our DFT code, 3 runs (90 to 346 atoms): 53 to 719 s each on 16 vCPUs (AMD EPYC, Intel Xeon)."]}